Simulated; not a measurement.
{"subject": "a clean grain boundary", "material": "Si (diamond)", "boundary": "Σ13 (510)[001] symmetric tilt boundary", "method": "Plane-wave PAW DFT in our DFT code, at 0 K, without vibrations or spin–orbit coupling. The cell is a periodic bicrystal of 116 atoms, with two equivalent boundaries about 16 Å apart. r²SCAN relaxed its atoms (to 0.01 eV/Å, from a shaken start in place of the program's test for saddles) and its third vector, with the other two held at r²SCAN's bulk lattice. The boundary's energy is the bicrystal's excess over the perfect crystal, on the same k-points in the plane. The work of separation is the energy to part one boundary into two faces in the same repeat, so it has no plastic work and no larger reconstruction. The faces are as the cut leaves them, and may keep part of the boundary. r²SCAN relaxed the faces on a coarser mesh, and their energy is on the bicrystal's. The values in HSE06 and PBEsol are single points on r²SCAN's structures, scaled evenly to each method's own bulk volume. The bicrystal's mesh has 6 k-points (4 in HSE06), a Gaussian smearing of 0.01 eV is extrapolated to none, and the smooth cutoff's middle is 450 eV in r²SCAN, 300 eV in HSE06 and 450 eV in PBEsol. The search for lower electronic states was on for these energies.", "search": "Potentials only proposed the structures. 2,244 trials, many with annealing, varied the grains' slide and the boundary's number of atoms, in one coincidence cell alone. Most ran on Tersoff's and Kumagai's potentials for silicon, scaled to this lattice, and the learned potential PET-MAD ranked the best. The first two searches, which were independent, ended on the same energy. r²SCAN relaxed 3 candidates, and this is the lowest that ended soundly, or the simplest within 0.003 J/m² plus 0.7% of it. The cut is the weakest that the potential found among 84 flat and wavy ones, with the two weakest compared in r²SCAN.", "lab_check": "Our energies of semiconductors' boundaries have no lab check, as we found no usable measurement in Si or Ge.", "our_tests": "These are of samples from all our crystals. Of 62 boundaries searched again, about three times as long and from other seeds, 4 fell by 3 to 5% in energy and no other by over 1%. In 30, grains 1.7 times as thick changed the energy by 1.3% on average (at most 6.5%), and the excess volume by 0.03 Å (10% of its mean). Relaxing 13 again, with no symmetry and the program's own tolerances and test for saddles, left 12 within 0.5%, while one grain of the other transformed. On six, VASP's r²SCAN was within 3% of our DFT code's in the work of separation, and in the energy within 4%, or 0.003 J/m² for a twin of 0.02.", "doubts": ["Its work of separation is an upper bound, as a larger repeat or a further search may find a weaker cut.", "Some of these results are doubtful; see the notes after them."], "geometry": {"relation": "The upper grain is the lower one turned by 180° about the boundary's normal.", "disorientation_deg": 22.6, "lower_grain's_directions": {"x": "[001]", "y": "[1-50]"}, "r²SCAN_lattice_constants_A": [5.444, 5.444, 5.444], "in_series": ["symmetric tilt about [001], at 22.6° (the tilt angle, which is 0° on (100))"]}, "boundary_energy_J_m2": {"r²SCAN": 0.705, "HSE06": 0.701, "PBEsol": 0.583}, "work_of_separation_J_m2": {"r²SCAN": 2.78, "HSE06": 2.81, "PBEsol": 2.68}, "agreement": "The methods agree on the sign of the boundary's energy, and span 17% of r²SCAN's value. The methods agree on the sign of the work of separation, and span 5% of r²SCAN's value.", "r²SCAN_form": {"about": "A bond joins atoms within 2.95 Å. An atom is disturbed if its nearest shells, of twelve or more atoms, lie, as a root mean square, over a tenth of the shortest bond from their places in either grain. A hole's radius is the distance from its middle to the nearest nucleus. Counts are for one boundary.", "excess_volume_A3_per_A2": 0.25, "repeat_in_coincidence_cells": 1, "repeat's_area_A2": 75.6, "the_boundary's_plane_is": "no mirror or glide plane", "disturbed_atoms_per_nm2": 47.6, "net_bonds_missing_per_nm2": 0.0, "bonds_cut_in_separation_per_nm2": 10.6, "shortest_distances_A": {"bicrystal": {"Si–Si": 2.31}, "bulk": {"Si–Si": 2.36}}, "roomiest_hole's_radius_A": {"bicrystal": 2.68, "bulk": 2.36}}, "r²SCAN_sites": {"about": "The 12 most disturbed of the boundary's unlike sites, and then the bulk's.", "columns": ["element", "height_over_the_boundary_A", "in_each_repeat", "bonds", "shortest_bond_A", "mean_bond_A", "voronoi_volume_A3", "bader_charge_e"], "rows": [["Si", 0.22, 2, 4, 2.33, 2.39, 20.5, 0.01], ["Si", 0.29, 2, 4, 2.34, 2.39, 20.8, 0.02], ["Si", 2.31, 2, 4, 2.34, 2.38, 20.7, 0.01], ["Si", 1.99, 2, 4, 2.33, 2.38, 21.1, 0.02], ["Si", 0.52, 2, 4, 2.36, 2.4, 21.9, 0.0], ["Si", 0.94, 2, 4, 2.31, 2.35, 20.3, -0.03], ["Si", 1.01, 2, 4, 2.4, 2.44, 22.6, -0.03], ["Si", 1.74, 2, 4, 2.33, 2.39, 20.9, -0.05], ["Si", 3.32, 2, 4, 2.36, 2.37, 21.6, -0.02], ["Si", 2.61, 2, 4, 2.36, 2.4, 21.3, -0.01], ["Si", 2.75, 2, 4, 2.35, 2.38, 20.8, 0.0], ["Si", 2.41, 2, 4, 2.31, 2.35, 19.3, -0.02], ["Si", "bulk", null, 4, 2.36, 2.36, 20.2, 0.0]]}, "band_edges_eV": {"about": "The bicrystal's levels are of its sampled k-points alone, which can miss their extremes by tenths of an eV, and a level within about 0.05 eV of an edge can't be told from it. The grains' edges are the perfect crystal's, aligned by the potentials at the atoms in their middles, and where the grains differ, the edge nearer to midgap is taken, and their offset alone narrows the cell's gap. A level beyond its edge, or a gap wider than the crystal's, comes from that sampling or the thin grains, and means only that no level was found in the gap there.", "r²SCAN": {"gap": 1.07, "the_perfect_crystal's_gap": 0.8, "highest_filled_level_over_the_valence_edge": -0.27, "lowest_empty_level_over_the_conduction_edge": 0.01}, "HSE06": {"gap": 1.44, "the_perfect_crystal's_gap": 1.14, "highest_filled_level_over_the_valence_edge": -0.26, "lowest_empty_level_over_the_conduction_edge": 0.04}, "PBEsol": {"gap": 0.82, "the_perfect_crystal's_gap": 0.5, "highest_filled_level_over_the_valence_edge": -0.27, "lowest_empty_level_over_the_conduction_edge": 0.06}}, "r²SCAN_other_forms": [{"repeat_in_coincidence_cells": 1, "boundary_energy_J_m2": 0.726, "excess_volume_A3_per_A2": 0.13}, {"repeat_in_coincidence_cells": 1, "boundary_energy_J_m2": 0.788, "excess_volume_A3_per_A2": 0.04}], "r²SCAN_structure": {"about": "The relaxed bicrystal, in Cartesian Å. One boundary lies at z = 15.73, and the other at about 0.", "cell": [[5.444, 0.0, 0.0], [0.0, 13.88, 0.0], [0.0, 0.0, 31.462]], "atoms": ["Si 5.05 6.43 0.22", "Si 0.36 10.15 0.29", "Si 4.03 8.54 0.52", "Si 3.29 4.97 0.94", "Si 0.46 2.30 1.01", "Si 1.53 6.31 1.74", "Si 2.56 12.91 1.99", "Si 0.87 11.19 2.31", "Si 4.55 3.70 2.41", "Si 2.96 8.02 2.61", "Si 1.59 1.04 2.75", "Si 4.43 12.28 3.32", "Si 0.37 5.31 3.49", "Si 1.79 9.67 3.84", "Si 3.06 2.57 3.85", "Si 4.38 6.98 4.30", "Si 0.26 0.06 4.42", "Si 3.16 11.18 4.98", "Si 1.77 4.22 4.99", "Si 0.35 8.57 5.37", "Si 4.38 1.60 5.54", "Si 1.71 12.81 5.95", "Si 3.08 5.90 5.97", "Si 0.35 3.19 6.57", "Si 4.50 10.13 6.57", "Si 1.70 7.49 7.01", "Si 3.05 0.50 7.10", "Si 4.44 4.84 7.57", "Si 0.38 11.77 7.61", "Si 3.10 9.05 8.12", "Si 1.71 2.10 8.16", "Si 0.33 6.44 8.63", "Si 4.42 13.33 8.72", "Si 1.78 10.69 9.16", "Si 3.07 3.75 9.16", "Si 0.36 1.04 9.77", "Si 4.43 8.01 9.78", "Si 1.66 5.34 10.19", "Si 3.07 12.25 10.36", "Si 4.49 2.72 10.74", "Si 0.44 9.64 10.75", "Si 2.98 6.88 11.31", "Si 1.65 13.84 11.43", "Si 0.34 4.37 11.88", "Si 4.51 11.15 11.89", "Si 3.09 1.63 12.24", "Si 1.71 8.54 12.41", "Si 4.31 5.90 12.98", "Si 0.24 12.80 13.12", "Si 1.83 3.24 13.32", "Si 3.59 9.63 13.42", "Si 5.28 7.91 13.74", "Si 4.25 0.63 13.99", "Si 3.19 4.64 14.72", "Si 0.57 1.97 14.79", "Si 1.31 12.28 15.21", "Si 3.08 10.67 15.45", "Si 2.33 0.51 15.51", "Si 0.40 7.45 15.95", "Si 5.09 3.73 16.02", "Si 1.42 5.34 16.25", "Si 2.15 8.91 16.67", "Si 4.98 11.58 16.75", "Si 3.92 7.57 17.47", "Si 2.88 0.97 17.72", "Si 4.58 2.69 18.04", "Si 0.90 10.18 18.15", "Si 2.48 5.86 18.34", "Si 3.86 12.84 18.48", "Si 1.01 1.60 19.05", "Si 5.07 8.57 19.22", "Si 3.65 4.21 19.57", "Si 2.39 11.31 19.58", "Si 1.07 6.90 20.03", "Si 5.19 13.82 20.15", "Si 2.28 2.70 20.71", "Si 3.68 9.66 20.72", "Si 5.09 5.31 21.10", "Si 1.06 12.28 21.27", "Si 3.73 1.07 21.68", "Si 2.36 7.98 21.70", "Si 5.09 10.69 22.30", "Si 0.94 3.75 22.30", "Si 3.75 6.39 22.74", "Si 2.39 13.38 22.84", "Si 1.01 9.04 23.30", "Si 5.06 2.11 23.34", "Si 2.34 4.83 23.85", "Si 3.73 11.78 23.89", "Si 5.12 7.44 24.36", "Si 1.03 0.55 24.45", "Si 3.66 3.19 24.89", "Si 2.37 10.13 24.89", "Si 5.08 12.84 25.50", "Si 1.01 5.87 25.51", "Si 3.78 8.54 25.92", "Si 2.37 1.63 26.09", "Si 0.95 11.16 26.48", "Si 5.00 4.24 26.48", "Si 2.46 7.00 27.05", "Si 3.79 0.04 27.16", "Si 5.11 9.51 27.61", "Si 0.93 2.73 27.63", "Si 2.35 12.25 27.97", "Si 3.73 5.34 28.14", "Si 1.14 7.98 28.71", "Si 5.21 1.08 28.85", "Si 3.62 10.64 29.05", "Si 1.86 4.25 29.15", "Si 0.16 5.97 29.47", "Si 1.19 13.25 29.72", "Si 2.26 9.24 30.45", "Si 4.87 11.91 30.52", "Si 4.14 1.60 30.94", "Si 2.37 3.21 31.18", "Si 3.12 13.37 31.24"]}, "notes_on_the_results": {"doubts": ["Few or none of the search's random starts led straight to this form, so a lower one may well exist.", "In r²SCAN, HSE06 and PBEsol the cleaved cell is spin-polarised."]}, "run_times": ["search for the boundary's low forms, on Tersoff's potential for silicon (in LAMMPS) and the learned potential PET-MAD: 1,297 s on 16 vCPUs (AMD EPYC).", "search for the boundary's low forms, on Kumagai's potential for silicon (in LAMMPS) and the learned potential PET-MAD: 1,330 s on 16 vCPUs (AMD EPYC).", "r²SCAN relaxation of the bulk, in our DFT code (2 atoms): 4 s on 16 vCPUs (AMD EPYC).", "r²SCAN relaxation of one form of the boundary, with single points of it and of the perfect crystal, in our DFT code, 3 runs (116 atoms): 61 to 64 s each on 16 vCPUs (AMD EPYC).", "search for the boundary's lowest vacancy and self-interstitial, on the search's potentials (232 atoms): 122 s on 16 vCPUs (AMD EPYC).", "r²SCAN relaxation of the boundary's supercell, in our DFT code, 2 runs (232 atoms): 24 to 42 s each on 16 vCPUs (AMD EPYC).", "search for the weakest cut, on the learned potential PET-MAD (116 atoms): 119 s on 16 vCPUs (AMD EPYC).", "r²SCAN relaxation and single point of the cleaved cell, in our DFT code, 2 runs (116 atoms): 461 to 837 s each on 16 vCPUs (AMD EPYC).", "r²SCAN single points of the bicrystal and the perfect crystal, in our DFT code, 3 runs (116 atoms): 67 to 110 s each on 16 vCPUs (AMD EPYC).", "HSE06 relaxation of the bulk, in our DFT code (2 atoms): 17 s on 16 vCPUs (AMD EPYC).", "HSE06 single points of the bicrystal and the perfect crystal, in our DFT code (116 atoms): 33 s on one H100.", "HSE06 single point of the cleaved cell, in our DFT code (116 atoms): 42 s on one H200.", "PBEsol relaxation of the bulk, in our DFT code (2 atoms): 4 s on 16 vCPUs (AMD EPYC).", "PBEsol single points of the bicrystal and the perfect crystal, in our DFT code (116 atoms): 77 s on 16 vCPUs (AMD EPYC).", "PBEsol single point of the cleaved cell, in our DFT code (116 atoms): 125 s on 16 vCPUs (AMD EPYC)."]}